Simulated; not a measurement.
{"formula": "Ra3Mo2O6N2", "space_group": "R-3m", "property": "orbital make-up of the electronic states", "method": {"name": "r²SCAN, with Löwdin's projections of the states", "program": "our DFT code", "known_error": "In our tests on 61 crystals, our DFT code and VASP agreed within 0.05 eV on a centre and 1 point on a share nine times in ten, but another choice of orbitals often changes a share by 10 to 60% of itself, and typically moves a centre by 0.1 eV, or by 0.3 for an early metal's d and 0.7 for a metal's p."}, "notes": ["Our DFT code projects the states on free atoms' orbitals, made orthogonal by Löwdin's method, and our own script averages over energy, so counts and shares are approximate.", "A shell's centre is the mean energy of the middle 80% of its filled states, over all its element's atoms, and its marks are the means around their 10% and 90% points. Its count includes its share of the bonds, so a formally empty shell has one too.", "What a shell has below the lowest energy that is counted, as in the 2s bands of N, O and F, is left out, so its count can be short.", "Energies are from the valence-band top, and states are counted down to −12 eV. A shell may have gaps between its marks, so its centre is a mean and needn't be a level. Weight in a distant band can pull a mark far out, and the centre too.", "The shares of the highest filled and the lowest empty state are means over any states that are degenerate with them. Those within 0.3 eV can differ, since a flatter band nearby can outweigh that state.", "The rest of the states lies in shells that aren't named, such as most elements' outer s, or in no orbital, as between the atoms. Most metals' empty p shells aren't projected on, so their neighbours' counts and shares take in part of that weight.", "The empty d shell of Ra is projected on for the shares, and not for the counts.", "The d shell of Ra is wide enough to take in part of the neighbours' states, so its weight in the filled states can be too high.", "The values leave out spin–orbit coupling.", "The remaining notes are on the crystal's structure and ground state.", "Nearly all the compounds of Ra from which the hull is built are copies of like elements' compounds, so a missing competing phase is likelier than usual.", "In a wide-gap oxide of Ti, V, Nb, Ta, Mo or W, the gap in r²SCAN is typically 0 to 15% below the measured edge of absorption, by our tests."], "structure": {"cell": {"a": 6.094, "c": 22.019}, "sites": [["Ra", "3a", 0, 0, 0], ["Ra", "6c", 0, 0, 0.2032], ["Mo", "6c", 0, 0, 0.4076], ["O", "18h", 0.1638, 0.8362, 0.565], ["N", "6c", 0, 0, 0.3293]], "relaxed_in": "r²SCAN", "starting_structure": "a guess, made by putting other elements into another crystal's structure, with its cell estimated from like compounds, by learned potentials and a fit to DFT's volumes"}, "values": {"filled_shells": {"Mo 4d": {"electrons_per_atom": 3.7, "centre_eV": -3.62, "lower_mark_eV": -4.5, "upper_mark_eV": -1.5}, "O 2p": {"electrons_per_atom": 5.0, "centre_eV": -2.64, "lower_mark_eV": -4.1, "upper_mark_eV": -0.9}, "N 2p": {"electrons_per_atom": 4.0, "centre_eV": -0.96, "lower_mark_eV": -3.4, "upper_mark_eV": -0.1}}, "shares_within_0.3_eV_of_the_valence_band_top_percent": {"N 2p": 56, "O 2p": 31, "Mo 4d": 8, "Ra 6d": 2, "the rest": 3}, "shares_within_0.3_eV_of_the_conduction_band_bottom_percent": {"Mo 4d": 52, "O 2p": 20, "Ra 6d": 14, "N 2p": 6, "the rest": 8}, "shares_of_the_highest_filled_state_percent": {"N 2p": 56, "O 2p": 34, "Mo 4d": 8, "the rest": 2}, "shares_of_the_lowest_empty_state_percent": {"Mo 4d": 53, "Ra 6d": 19, "O 2p": 14, "N 2p": 5, "the rest": 10}}, "ground_state": {"method": "r²SCAN", "program": "our DFT code", "energy_above_hull_meV_per_atom": 0, "magnetic_order": "none"}, "run_times": {"this_property": ["Our DFT code, r²SCAN single point with density of states, 2 runs (13 atoms, 5×5×5 k-mesh, 11×11×11 k-mesh for the density of states): 16 to 41 s each on 16 vCPUs.", "Of these, the runs added for the analysis of the shells (methods run: r²SCAN) used 4.3 vCPU-minutes.", "Of these, the runs added for the analysis of the band edges (methods run: r²SCAN) used 11 vCPU-minutes.", "A calculation may also rest on runs that weren't added for it."]}}